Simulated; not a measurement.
{"formula": "AgSiP", "space_group": "R3m", "property": "band gap", "method": {"name": "HSE06, without phonons or spin–orbit coupling, but for the values that name the coupling", "program": "dft", "known_error": "In our tests on 80 compounds of Cu or Ag, HSE06 missed the measured gap by 0.35 eV on average, and was usually too narrow."}, "notes": ["HSE06's band edges were sought on its k-mesh, at points where the ground state's bands lie at or near their edges, and where its own levels pointed to a narrower gap. So a place that symmetry doesn't fix is usually taken from those bands, and is only rough.", "Coordinates of k are in the reciprocal axes of the conventional cell."], "structure": {"cell": {"a": 3.481, "c": 17.728}, "sites": [["Ag", "3a", 0, 0, 0], ["Si", "3a", 0, 0, 0.1365], ["P", "3a", 0, 0, 0.8626]], "relaxed_in": "r²SCAN", "starting_structure": "a guess, made by putting other elements into another crystal's structure, and relaxing or resizing it with learned potentials"}, "values": {"band_gap_eV": 1.37, "gap_type": "indirect", "valence_top_at": "near k = (0.14, 0.14, 1.5)", "conduction_bottom_at": "near k = (0, 0.42, 0.33)", "least_direct_gap_eV": 1.72, "least_direct_gap_at": "near k = (0, 0.43, 0.29)", "band_gap_with_spin_orbit_eV": 1.36}, "ground_state": {"method": "r²SCAN", "program": "dft", "energy_above_hull_meV_per_atom": 57, "band_gap_eV": 1.05, "magnetic_order": "none"}, "notes_on_the_results": {"notes": ["The gap with spin–orbit coupling is HSE06's, less the 0.01 eV that the coupling takes from the gap in r²SCAN on this structure."]}, "run_times": {"this_property": ["HSE06 single point with band energies (3 atoms, 256 k-points, bands at 5 k-points): 14 s on 16 vCPUs (AMD EPYC).", "r²SCAN+SOC single point with band energies (3 atoms, 196 k-points, with a search for the band edges over many further k-points): 13 s on 4 vCPUs (AMD EPYC).", "Together these used 4.6 vCPU-minutes.", "Of these, the runs added for a study of the band edges with spin–orbit coupling (methods run: r²SCAN+SOC) used 52 vCPU-seconds.", "A calculation may also rest on runs that weren't added for it."]}}